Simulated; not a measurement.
{"series": "The wires of NbAs (TaAs type) along [110]", "what_changes": "the diameter, and with it the cross-section's shape and any surplus element", "about": "These values are gathered from the members' own records, and the series may have further members that aren't given here. A pair of members is compared in the methods that have both. The methods disagree on it if two put it in opposite orders, each by more than any stated margin, and it's otherwise too close to tell if one is within that margin. Signs are counted likewise. A percentage is null where the mean size is within the margin. Agreement between methods doesn't show that they're right.", "quantities": [{"quantity": "the ballistic conductance per area along [110], in 1/(fΩ m²)", "methods_and_checks": [{"for": ["0.43 nm, of Nb2As2", "1.63 nm, of Nb29As29"], "about": "Plane-wave DFT in VASP, for perfect, free-standing cuts through the crystal, relaxed in r²SCAN in their shortest repeat, and scaled to each other method's lattice. Sizes are nominal. The ballistic conductance counts the open channels at 300 K, and isn't a resistivity. It hasn't been checked against measurements."}, {"for": ["0.61 nm, of Nb4As4", "0.80 nm, of Nb7As7", "0.96 nm, of Nb10As10", "1.29 nm, of Nb18As18"], "about": "Plane-wave DFT in VASP, for perfect, free-standing cuts through the crystal, relaxed in r²SCAN in their shortest repeat, and scaled to each other method's lattice. PBEsol+SOC has spin–orbit coupling. Sizes are nominal. The ballistic conductance counts the open channels at 300 K, and isn't a resistivity. It hasn't been checked against measurements."}], "members": [{"member": "0.43 nm, of Nb2As2", "note": "It has moments in r²SCAN, unlike the bulk in these runs. r²SCAN tends to overestimate a metal's moments, so they may be too large or spurious.", "r²SCAN": 0.804, "PBEsol": 0.931, "RPBE": 0.834}, {"member": "0.61 nm, of Nb4As4", "note": "An atom moved by 1.5 Å from the ideal cut, so this has partly rebuilt itself, and may no longer have the named faces or the crystal's packing.", "r²SCAN": 0.804, "PBEsol": 0.818, "RPBE": 0.792, "PBEsol+SOC": 0.818}, {"member": "0.80 nm, of Nb7As7", "note": "An atom moved by 1.6 Å from the ideal cut, so this has partly rebuilt itself, and may no longer have the named faces or the crystal's packing. In r²SCAN two starts ended in different states of the spins. ", "r²SCAN": 0.371, "PBEsol": 0.338, "RPBE": 0.354, "PBEsol+SOC": 0.336}, {"member": "0.96 nm, of Nb10As10", "note": "An atom moved by 0.7 Å from the ideal cut, so this has partly rebuilt itself, and may no longer have the named faces or the crystal's packing.", "r²SCAN": 0.338, "PBEsol": 0.381, "RPBE": 0.357, "PBEsol+SOC": 0.396}, {"member": "1.29 nm, of Nb18As18", "note": "An atom moved by 1.9 Å from the ideal cut, so this has partly rebuilt itself, and may no longer have the named faces or the crystal's packing.", "r²SCAN": 0.298, "PBEsol": 0.297, "RPBE": 0.294, "PBEsol+SOC": 0.297}, {"member": "1.63 nm, of Nb29As29", "note": "An atom moved by 2.1 Å from the ideal cut, so this has partly rebuilt itself, and may no longer have the named faces or the crystal's packing. It has moments in r²SCAN, unlike the bulk in these runs. r²SCAN tends to overestimate a metal's moments, so they may be too large or spurious. The methods differ by over half on the largest moment, which is part of their spread. Its moments gain only 20 meV, on few k-points, and weren't checked on denser ones, which removed some such gains in other wires. ", "r²SCAN": 0.173, "PBEsol": 0.167, "RPBE": 0.177}], "agreement": {"margin": 0.002, "all methods": {"on_each_member's_sign": {"agree": 6, "disagree": 0}, "on_each_pair's_order": {"agree": 13, "disagree": 1, "too_close_to_tell": 1}}, "PBEsol against r²SCAN": {"on_each_member's_sign": {"agree": 6, "disagree": 0}, "on_each_pair's_order": {"agree": 13, "disagree": 1, "too_close_to_tell": 1}, "mean_difference": 0.024, "mean_absolute_difference_as_percent_of_the_mean_size": 8.0, "mean_absolute_difference_in_changes_between_members_as_percent_of_their_mean_size": 20.4}, "RPBE against r²SCAN": {"on_each_member's_sign": {"agree": 6, "disagree": 0}, "on_each_pair's_order": {"agree": 13, "disagree": 1, "too_close_to_tell": 1}, "mean_difference": 0.00333, "mean_absolute_difference_as_percent_of_the_mean_size": 3.1, "mean_absolute_difference_in_changes_between_members_as_percent_of_their_mean_size": 7.1}, "PBEsol+SOC against r²SCAN": {"on_each_member's_sign": {"agree": 4, "disagree": 0}, "on_each_pair's_order": {"agree": 5, "disagree": 1}, "mean_difference": 0.009, "mean_absolute_difference_as_percent_of_the_mean_size": 6.0, "mean_absolute_difference_in_changes_between_members_as_percent_of_their_mean_size": 19.0}}}, {"quantity": "the excess energy over the bulk and any surplus element, for the nominal surface, in J/m²", "methods_and_checks": [{"for": ["0.43 nm, of Nb2As2", "1.63 nm, of Nb29As29"], "about": "Plane-wave DFT in VASP, for perfect, free-standing cuts through the crystal, relaxed in r²SCAN in their shortest repeat, and scaled to each other method's lattice. Sizes are nominal. The ballistic conductance counts the open channels at 300 K, and isn't a resistivity. It hasn't been checked against measurements."}, {"for": ["0.61 nm, of Nb4As4", "0.80 nm, of Nb7As7", "0.96 nm, of Nb10As10", "1.29 nm, of Nb18As18"], "about": "Plane-wave DFT in VASP, for perfect, free-standing cuts through the crystal, relaxed in r²SCAN in their shortest repeat, and scaled to each other method's lattice. PBEsol+SOC has spin–orbit coupling. Sizes are nominal. The ballistic conductance counts the open channels at 300 K, and isn't a resistivity. It hasn't been checked against measurements."}], "members": [{"member": "0.43 nm, of Nb2As2", "note": "It has moments in r²SCAN, unlike the bulk in these runs. r²SCAN tends to overestimate a metal's moments, so they may be too large or spurious.", "r²SCAN": 1.63, "PBEsol": 1.93, "RPBE": 1.4}, {"member": "0.61 nm, of Nb4As4", "note": "An atom moved by 1.5 Å from the ideal cut, so this has partly rebuilt itself, and may no longer have the named faces or the crystal's packing.", "r²SCAN": 0.93, "PBEsol": 1.15, "RPBE": 0.7}, {"member": "0.80 nm, of Nb7As7", "note": "An atom moved by 1.6 Å from the ideal cut, so this has partly rebuilt itself, and may no longer have the named faces or the crystal's packing. In r²SCAN two starts ended in different states of the spins. ", "r²SCAN": 1.41, "PBEsol": 1.59, "RPBE": 1.12}, {"member": "0.96 nm, of Nb10As10", "note": "An atom moved by 0.7 Å from the ideal cut, so this has partly rebuilt itself, and may no longer have the named faces or the crystal's packing.", "r²SCAN": 1.79, "PBEsol": 1.98, "RPBE": 1.49}, {"member": "1.29 nm, of Nb18As18", "note": "An atom moved by 1.9 Å from the ideal cut, so this has partly rebuilt itself, and may no longer have the named faces or the crystal's packing.", "r²SCAN": 1.45, "PBEsol": 1.62, "RPBE": 1.16}, {"member": "1.63 nm, of Nb29As29", "note": "An atom moved by 2.1 Å from the ideal cut, so this has partly rebuilt itself, and may no longer have the named faces or the crystal's packing. It has moments in r²SCAN, unlike the bulk in these runs. r²SCAN tends to overestimate a metal's moments, so they may be too large or spurious. The methods differ by over half on the largest moment, which is part of their spread. Its moments gain only 20 meV, on few k-points, and weren't checked on denser ones, which removed some such gains in other wires. ", "r²SCAN": 1.55, "PBEsol": 1.75, "RPBE": 1.26}], "agreement": {"margin": 0.03, "all methods": {"on_each_member's_sign": {"agree": 6, "disagree": 0}, "on_each_pair's_order": {"agree": 14, "disagree": 0, "too_close_to_tell": 1}}, "PBEsol against r²SCAN": {"on_each_member's_sign": {"agree": 6, "disagree": 0}, "on_each_pair's_order": {"agree": 14, "disagree": 0, "too_close_to_tell": 1}, "mean_difference": 0.21, "mean_absolute_difference_as_percent_of_the_mean_size": 14.4, "mean_absolute_difference_in_changes_between_members_as_percent_of_their_mean_size": 15.4}, "RPBE against r²SCAN": {"on_each_member's_sign": {"agree": 6, "disagree": 0}, "on_each_pair's_order": {"agree": 15, "disagree": 0}, "mean_difference": -0.272, "mean_absolute_difference_as_percent_of_the_mean_size": 18.6, "mean_absolute_difference_in_changes_between_members_as_percent_of_their_mean_size": 10.5}}}]}